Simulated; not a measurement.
{"formula": "Nb10Ga6N", "space_group": "P-31m", "property": "orbital make-up of the electronic states", "method": {"name": "r²SCAN, with Löwdin's projections of the states", "program": "our DFT code", "known_error": "In our tests on 61 crystals, our DFT code and VASP agreed within 0.05 eV on a centre and 1 point on a share nine times in ten, but another choice of orbitals often changes a share by 10 to 60% of itself, and typically moves a centre by 0.1 eV, or by 0.3 for an early metal's d and 0.7 for a metal's p."}, "notes": ["Our DFT code projects the states on free atoms' orbitals, made orthogonal by Löwdin's method, and our own script averages over energy, so counts and shares are approximate.", "A shell's centre is the mean energy of the middle 80% of its filled states, over all its element's atoms, and its marks are the means around their 10% and 90% points. Its count includes its share of the bonds, so a formally empty shell has one too.", "What a shell has below the lowest energy that is counted, as in the 2s bands of N, O and F, is left out, so its count can be short.", "Energies are from the Fermi level, and states are counted down to −12 eV, or −17 for Ga 4s. A shell may have gaps between its marks, so its centre is a mean and needn't be a level. Weight in a distant band can pull a mark far out, and the centre too.", "Densities of states are of both spins, and are converged to about 5%, except beside narrow peaks and in dips. Those at the Fermi level are averaged over about 0.1 eV, so beside a steep edge they take in its tail.", "The rest of the states lies in shells that aren't named, such as most elements' outer s, or in no orbital, as between the atoms. Most metals' empty p shells aren't projected on, so their neighbours' counts and shares take in part of that weight."], "structure": {"cell": {"a": 7.733, "c": 5.253}, "sites": [["Nb", "2c", "1/3", "2/3", 0], ["Nb", "2d", "1/3", "2/3", 0.5], ["Nb", "6k", 0.2339, 0, 0.2455], ["Ga", "6k", 0.402, 0, 0.7442], ["N", "1a", 0, 0, 0]], "relaxed_in": "r²SCAN", "starting_structure": "a guess, made by putting other elements into another crystal's structure, and relaxing or resizing it with learned potentials"}, "values": {"filled_shells": {"Nb 4d": {"electrons_per_atom": 4.1, "centre_eV": -2.13, "lower_mark_eV": -5.4, "upper_mark_eV": -0.5}, "Ga 4s": {"electrons_per_atom": 1.0, "centre_eV": -6.93, "lower_mark_eV": -8.5, "upper_mark_eV": -3.5}, "Ga 4p": {"electrons_per_atom": 2.3, "centre_eV": -2.55, "lower_mark_eV": -5.5, "upper_mark_eV": -0.7}, "N 2p": {"electrons_per_atom": 4.0, "centre_eV": -5.55, "lower_mark_eV": -6.3, "upper_mark_eV": -3.4}}, "states_at_the_fermi_level_per_eV_per_atom": 0.37, "mean_states_per_eV_per_atom_in_ranges_from_the_fermi_level": {"−1.5 to 0 eV": 0.75, "−0.3 to 0 eV": 0.66, "0 to 0.3 eV": 0.33, "0 to 1.5 eV": 0.51}, "shares_at_the_fermi_level_percent": {"Nb 4d": 86, "Ga 4p": 9, "Ga 4s": 1, "the rest": 4}, "states_at_the_fermi_level_per_eV_per_atom_of_its_element": {"Nb 4d": 0.55, "Ga 4s": 0.01, "Ga 4p": 0.093, "N 2p": 0.017}}, "ground_state": {"method": "r²SCAN", "program": "our DFT code", "energy_above_hull_meV_per_atom": 0, "magnetic_order": "none"}, "notes_on_the_results": {"notes": ["Within 1.5 eV of the Fermi level the density of states, per eV and atom and averaged over about 0.1 eV, is highest (1.03) at −1.45 eV. Within 1.5 eV of the Fermi level it is lowest (0.29) at +0.50 eV."]}, "run_times": {"this_property": ["Our DFT code, r²SCAN single point with density of states (17 atoms, 252 k-points, 1,300-point k-mesh for the density of states): 37 s on 16 vCPUs (AMD EPYC)."]}}